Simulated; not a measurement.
{"formula": "Ba2ScGaO5", "space_group": "Imma", "property": "band gap", "method": {"name": "HSE06, without phonons or spin–orbit coupling, but for the values that name the coupling", "program": "dft"}, "structure": {"cell": {"a": 5.903, "b": 15.39, "c": 6.053}, "sites": [["Ba", "8h", 0, 0.1185, 0.5038], ["Sc", "4a", 0, 0, 0], ["Ga", "4e", 0, 0.25, 0.0629], ["O", "4c", 0.25, 0.25, 0.25], ["O", "8g", 0.25, 0.0099, 0.25], ["O", "8h", 0, 0.1426, 0.9369]], "relaxed_in": "r²SCAN", "starting_structure": "a guess, made by putting other elements into another crystal's structure, and relaxing or resizing it with learned potentials"}, "values": {"band_gap_eV": 4.42, "gap_type": "direct", "valence_top_at": "Γ", "conduction_bottom_at": "Γ", "least_direct_gap_eV": 4.42, "band_gap_with_spin_orbit_eV": 4.42}, "ground_state": {"method": "r²SCAN", "program": "dft", "energy_above_hull_meV_per_atom": 11, "band_gap_eV": 3.4, "magnetic_order": "none"}, "notes_on_the_results": {"notes": ["Spin–orbit coupling doesn't change the gap in r²SCAN on this structure, and so is taken not to change HSE06's.", "The remaining notes are on the crystal's structure and ground state.", "The crystal lies 11 meV per atom above another structure of this formula, one from our own calculations in space group Cmcm."], "on_the_method": {"known_error": "In our tests on crystals other than halides to which it gave 4 to 6 eV, HSE06 missed 14 measured band gaps by 0.4 eV on average, nearly always too narrow, and 28 edges of absorption by as much, either way."}}, "run_times": {"this_property": ["HSE06 single point with band energies (18 atoms, 32 k-points, bands at 3 k-points): 33 s on 16 vCPUs (AMD EPYC).", "r²SCAN+SOC single point with band energies (18 atoms, 32 k-points, with a search for the band edges over many further k-points): 25 s on 16 vCPUs (AMD EPYC).", "Together these used 15 vCPU-minutes.", "Of these, the runs added for a study of the band edges with spin–orbit coupling (methods run: r²SCAN+SOC) used 6.7 vCPU-minutes.", "A calculation may also rest on runs that weren't added for it."]}}